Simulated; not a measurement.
{"series": "Pairs of Cu on a site of Zn with a defect on a site of O in wurtzite ZnO, at the charge +2", "what_changes": "the partner", "about": "These values are gathered from the members' own records, and the series may have further members that aren't given here. A pair of members is compared in the methods that have both. The methods disagree on it if two put it in opposite orders, each by more than any stated margin, and it's otherwise too close to tell if one is within that margin. Signs are counted likewise. A percentage is null where the mean size is within the margin. Agreement between methods doesn't show that they're right.", "quantities": [{"quantity": "the relaxation volume with the Fermi level tied to the conduction band's edge, in Å³", "methods_and_checks": ["Plane-wave PAW DFT, from supercells' stresses, with each method on its own lattice. Against measurements, and as a share of their mean size, HSE06 missed the volumes of 12 dopants in Si, Ge, GaAs and diamond by 20% on average, the pressure shifts of 16 levels in Si, Ge, GaAs and InP by 19%, and the traceless dipoles of 6 defects in Si and diamond by 26%, with every clear sign right. Most of those levels' shifts are largely the band's own. No other host was checked, and so no oxide or nitride."], "members": [{"member": "N on a site of O", "HSE06": 23.7, "DD-r²SCAN": 21.8, "r²SCAN": 21.1}, {"member": "S on a site of O", "HSE06": 27.9, "DD-r²SCAN": 26.3, "r²SCAN": 25.2}, {"member": "a vacancy of O", "HSE06": 18.6, "DD-r²SCAN": 17.8, "r²SCAN": 16.6, "HSEsol": 17.6}], "agreement": {"margin": 0.7, "all methods": {"on_each_member's_sign": {"agree": 3, "disagree": 0}, "on_each_pair's_order": {"agree": 3, "disagree": 0}}, "DD-r²SCAN against HSE06": {"on_each_member's_sign": {"agree": 3, "disagree": 0}, "on_each_pair's_order": {"agree": 3, "disagree": 0}, "mean_difference": -1.43, "mean_absolute_difference_as_percent_of_the_mean_size": 6.1, "mean_absolute_difference_in_changes_between_members_as_percent_of_their_mean_size": 11.8}, "r²SCAN against HSE06": {"on_each_member's_sign": {"agree": 3, "disagree": 0}, "on_each_pair's_order": {"agree": 3, "disagree": 0}, "mean_difference": -2.43, "mean_absolute_difference_as_percent_of_the_mean_size": 10.4, "mean_absolute_difference_in_changes_between_members_as_percent_of_their_mean_size": 7.5}}}]}